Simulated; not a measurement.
{"formula": "Nb10Si6C", "space_group": "P-31m", "property": "phonon spectrum", "method": {"name": "harmonic phonons by finite displacements in r²SCAN", "program": "The DFT code for the forces and phonopy 4.13 for the interpolation, with our own scripts for the force constants and sums", "known_error": "In our tests on crystals that r²SCAN makes metals without moments, the entropy at 298 K was typically 2% from the measured one and at worst 13% too low (13 crystals), the highest optical frequency at Γ, without any longitudinal shift, typically 4% and at worst 14% (14), and the zone's boundary wasn't tested."}, "notes": ["The force constants are from frozen waves at 6 distinct wavevectors, on a superlattice that is at least 15 Å across.", "The electrons are smeared by 0.15 eV, which weakens any anomaly that comes from the Fermi surface.", "The sums over the modes are given whether or not the crystal survives to each temperature, and leave out anharmonicity, thermal expansion and the electrons' part.", "The k-points can move a metal's low modes far: in our tests a denser mesh raised one by half in one metal, and made a large imaginary one real in another.", "An instability that the Fermi surface causes between the calculated wavevectors could be missed, as could a weak one to a uniform strain.", "The Debye temperature is that of a Debye spectrum with the same mean frequency, and can lie far from the usual one, which rests on the sound waves.", "The dispersion's lines are in the reciprocal axes of the conventional cell, and run from Γ up to the wave that doubles the primitive cell. A point with * is interpolated, which is least sure for the lowest branches, and can make a real mode imaginary."], "values": {"has_imaginary_modes": false, "highest_frequency_cm-1": 569, "optical_frequencies_at_gamma_cm-1": [121, 121, 144, 150, 150, 153, 156, 156, 165, 165, 170, 176, 176, 176, 177, 182, 182, 201, 201, 205, 210, 210, 220, 220, 223, 258, 262, 268, 268, 302, 302, 306, 316, 353, 363, 364, 364, 370, 370, 414, 414, 423, 423, 428, 436, 558, 563, 563], "frequencies_at_zone_boundary_cm-1": {"M": [92, 96, 103, 110, 119, 136, 140, 149, 152, 153, 156, 160, 164, 164, 165, 177, 181, 182, 188, 193, 195, 197, 199, 202, 212, 212, 214, 229, 257, 258, 260, 282, 299, 304, 305, 318, 349, 356, 362, 366, 368, 372, 410, 422, 424, 427, 430, 431, 558, 564, 568], "A": [108, 108, 123, 131, 131, 141, 141, 144, 144, 152, 152, 152, 152, 175, 183, 187, 187, 189, 192, 193, 193, 209, 218, 218, 219, 219, 228, 230, 250, 251, 274, 274, 276, 276, 285, 288, 352, 362, 369, 369, 369, 369, 417, 417, 422, 422, 432, 432, 563, 569, 569], "L": [118, 128, 133, 135, 137, 140, 147, 149, 153, 159, 160, 160, 164, 173, 174, 175, 177, 181, 183, 192, 192, 198, 204, 207, 211, 230, 240, 243, 244, 247, 275, 277, 278, 280, 281, 284, 356, 357, 367, 367, 368, 370, 418, 423, 426, 426, 428, 429, 559, 560, 567]}, "dispersion_cm-1": {"(ζ, 0, 0)": {"ζ = 0": [0, 0, 0, 121, 121, 144, 150, 150, 153, 156, 156, 165, 165, 170, 176, 176, 176, 177, 182, 182, 201, 201, 205, 210, 210, 220, 220, 223, 258, 262, 268, 268, 302, 302, 306, 316, 353, 363, 364, 364, 370, 370, 414, 414, 423, 423, 428, 436, 558, 563, 563], "ζ = 1/4*": [50, 56, 93, 114, 128, 136, 146, 148, 150, 151, 155, 160, 163, 164, 171, 176, 177, 181, 186, 196, 196, 200, 202, 208, 209, 214, 219, 227, 258, 258, 265, 275, 301, 303, 305, 318, 355, 356, 362, 366, 368, 371, 412, 418, 424, 426, 428, 435, 558, 563, 565], "ζ = 1/2": [92, 96, 103, 110, 119, 136, 140, 149, 152, 153, 156, 160, 164, 164, 165, 177, 181, 182, 188, 193, 195, 197, 199, 202, 212, 212, 214, 229, 257, 258, 260, 282, 299, 304, 305, 318, 349, 356, 362, 366, 368, 372, 410, 422, 424, 427, 430, 431, 558, 564, 568]}, "(ζ, ζ, 0)": {"ζ = 0": [0, 0, 0, 121, 121, 144, 150, 150, 153, 156, 156, 165, 165, 170, 176, 176, 176, 177, 182, 182, 201, 201, 205, 210, 210, 220, 220, 223, 258, 262, 268, 268, 302, 302, 306, 316, 353, 363, 364, 364, 370, 370, 414, 414, 423, 423, 428, 436, 558, 563, 563], "ζ = 1/3*": [101, 107, 107, 113, 122, 122, 138, 138, 138, 155, 155, 171, 171, 174, 174, 174, 178, 178, 189, 192, 192, 196, 201, 201, 208, 213, 216, 226, 257, 257, 258, 290, 290, 306, 310, 310, 348, 358, 362, 362, 372, 372, 416, 419, 419, 429, 432, 432, 560, 565, 565], "ζ = 1/2": [92, 96, 103, 110, 119, 136, 140, 149, 152, 153, 156, 160, 164, 164, 165, 177, 181, 182, 188, 193, 195, 197, 199, 202, 212, 212, 214, 229, 257, 258, 260, 282, 299, 304, 305, 318, 349, 356, 362, 366, 368, 372, 410, 422, 424, 427, 430, 431, 558, 564, 568]}, "(0, 0, ζ)": {"ζ = 0": [0, 0, 0, 121, 121, 144, 150, 150, 153, 156, 156, 165, 165, 170, 176, 176, 176, 177, 182, 182, 201, 201, 205, 210, 210, 220, 220, 223, 258, 262, 268, 268, 302, 302, 306, 316, 353, 363, 364, 364, 370, 370, 414, 414, 423, 423, 428, 436, 558, 563, 563], "ζ = 1/4": [64, 64, 100, 125, 125, 143, 143, 151, 151, 158, 158, 161, 174, 174, 175, 177, 179, 185, 185, 185, 191, 191, 208, 212, 212, 217, 224, 224, 256, 266, 266, 267, 290, 293, 293, 311, 352, 360, 365, 365, 370, 370, 414, 414, 423, 423, 429, 435, 559, 565, 565], "ζ = 1/2": [108, 108, 123, 131, 131, 141, 141, 144, 144, 152, 152, 152, 152, 175, 183, 187, 187, 189, 192, 193, 193, 209, 218, 218, 219, 219, 228, 230, 250, 251, 274, 274, 276, 276, 285, 288, 352, 362, 369, 369, 369, 369, 417, 417, 422, 422, 432, 432, 563, 569, 569]}}, "density_of_states": {"bin_width_cm-1": 40, "percent_of_modes": [0, 1, 4, 17, 21, 12, 9, 7, 4, 8, 12, 0, 0, 1, 5]}, "mean_frequency_cm-1": 262, "mean_frequency_by_element_cm-1": {"Nb": 195, "Si": 326, "C": 546}, "debye_temperature_of_the_mean_frequency_K": 503, "widest_gap_cm-1": 122, "branch_groups": [{"branches": 36, "range_cm-1": [0, 318], "kinetic_energy_percent": {"Nb": 79, "Si": 21}}, {"branches": 6, "range_cm-1": [348, 372], "kinetic_energy_percent": {"Si": 87, "Nb": 13}}, {"branches": 6, "range_cm-1": [410, 436], "kinetic_energy_percent": {"Si": 89, "Nb": 11}}, {"branches": 3, "range_cm-1": [558, 569], "kinetic_energy_percent": {"C": 96}}], "zero_point_energy_meV_per_atom": 48.8, "vibrational_free_energy_meV_per_atom": {"50 K": 49, "100 K": 47, "200 K": 36, "298 K": 16, "600 K": -86, "1000 K": -278}, "vibrational_entropy_J_per_K_mol_atoms": {"50 K": 1.0, "100 K": 5.5, "200 K": 15.6, "298 K": 23.6, "600 K": 39.7, "1000 K": 52.1}, "isochoric_heat_capacity_J_per_K_mol_atoms": {"50 K": 3.0, "100 K": 10.5, "200 K": 18.5, "298 K": 21.5, "600 K": 24.0, "1000 K": 24.6}, "isochoric_specific_heat_at_298_K_J_per_g_K": 0.329, "mean_on_site_force_constant_N_per_m": {"Nb": 236, "Si": 191, "C": 215}, "rms_displacement_along_one_axis_at_298_K_Å": {"Nb": 0.056, "Si": 0.066, "C": 0.065}, "rms_displacement_along_one_axis_at_0_K_Å": {"Nb": 0.032, "Si": 0.046, "C": 0.053}, "rms_displacement_by_axis_at_298_K_Å": {"Nb": {"c": 0.058, "perpendicular to c": 0.055}, "Si": {"c": 0.081, "perpendicular to c": 0.058}, "C": {"c": 0.067, "perpendicular to c": 0.063}}}, "structure": {"cell": {"a": 7.566, "c": 5.248}, "sites": [["Nb", "2c", "1/3", "2/3", 0], ["Nb", "2d", "1/3", "2/3", 0.5], ["Nb", "6k", 0.2415, 0, 0.2441], ["Si", "6k", 0.3998, 0, 0.7412], ["C", "1a", 0, 0, 0]], "relaxed_in": "r²SCAN", "starting_structure": "a guess, made by putting other elements into another crystal's structure, and relaxing or resizing it with learned potentials"}, "ground_state": {"method": "r²SCAN", "program": "dft", "energy_above_hull_meV_per_atom": 0, "magnetic_order": "none"}, "notes_on_the_results": {"notes": ["The zone's boundary is listed only where a wave doubles the cell. The softest mode there has 83% of its kinetic energy on Nb and 17% on Si, and moves the atoms mostly along c."]}, "run_times": {"this_property": ["r²SCAN single point, 72 runs: from 14 s (17 atoms, 384 k-points) to 6.3 min (68 atoms, 96 k-points) on 16 vCPUs, summing to 3.0 h.", "phonopy, phonon spectrum and thermal properties from given force constants (17 atoms): 1 s on 4 vCPUs (AMD EPYC).", "phonopy, phonon density of states from given force constants (17 atoms): 1 s on 4 vCPUs (AMD EPYC).", "phonopy, phonon dispersion from given force constants (17 atoms): 2 s on 4 vCPUs (AMD EPYC).", "Together these used 47 vCPU-hours."]}}